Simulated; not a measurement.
{"formula": "CoPS", "space_group": "Pbca", "property": "phonon spectrum", "method": {"name": "harmonic phonons by finite displacements in r²SCAN", "program": "The DFT code for the forces and phonopy 4.13 for the interpolation, with our own scripts for the force constants and sums", "known_error": "In our tests of r²SCAN on insulators without moments, the highest optical frequency at Γ, without any longitudinal shift, was typically 1.3% from the measured one (91 crystals) and the entropy at 298 K 1.2% (62), with nine in ten within about 6 and 4%, but one soft polar mode was 30% too low."}, "notes": ["The force constants are from frozen waves at 8 distinct wavevectors, on a superlattice that is at least 10 Å across.", "The LO–TO splitting is from Born charges and ε∞ found by perturbation theory with r²SCAN.", "The optical frequencies at Γ are without the shift of the longitudinal modes.", "The sums over the modes are given whether or not the crystal survives to each temperature, and leave out anharmonicity and thermal expansion.", "An instability between the calculated wavevectors could be missed, as could a weak one to a uniform strain.", "The Debye temperature is that of a Debye spectrum with the same mean frequency, and can lie far from the usual one, which rests on the sound waves.", "The dispersion's lines are in the reciprocal axes of the conventional cell, and run from Γ up to the wave that doubles the primitive cell. A point with * is interpolated, which is least sure for the lowest branches, and can make a real mode imaginary. At ζ = 0 the longitudinal modes have their shift for that direction.", "Wavevectors q are in the reciprocal axes of the conventional cell.", "The remaining notes are on the crystal's structure and ground state.", "The gap in r²SCAN is typically 20 to 30% too narrow, by our tests."], "values": {"has_imaginary_modes": false, "highest_frequency_cm-1": 487, "optical_frequencies_at_gamma_cm-1": [127, 128, 137, 144, 189, 197, 203, 207, 215, 217, 223, 240, 243, 251, 255, 256, 261, 274, 283, 287, 288, 294, 299, 303, 304, 305, 314, 314, 328, 331, 336, 337, 337, 338, 339, 345, 346, 356, 356, 360, 367, 368, 369, 370, 373, 379, 380, 383, 387, 391, 392, 392, 395, 400, 404, 414, 425, 428, 430, 435, 441, 443, 453, 466, 466, 469, 469, 480, 481], "highest_longitudinal_frequency_at_gamma_cm-1": 487, "frequencies_at_zone_boundary_cm-1": {"q = (0, 0, 1/2)": [68, 68, 73, 73, 125, 125, 172, 172, 191, 191, 220, 220, 221, 221, 232, 232, 238, 238, 274, 274, 282, 282, 287, 287, 293, 293, 308, 308, 316, 316, 319, 319, 325, 325, 336, 336, 342, 342, 342, 342, 361, 361, 363, 363, 370, 370, 372, 372, 378, 378, 385, 385, 388, 388, 397, 397, 402, 402, 420, 420, 430, 430, 437, 437, 449, 449, 466, 466, 479, 479, 481, 481], "q = (0, 1/2, 0)": [131, 131, 138, 138, 194, 194, 195, 195, 204, 204, 205, 205, 221, 221, 253, 253, 255, 255, 262, 262, 271, 271, 279, 279, 284, 284, 290, 290, 292, 292, 303, 303, 320, 320, 322, 322, 333, 333, 336, 336, 357, 357, 358, 358, 371, 371, 372, 372, 385, 385, 388, 388, 393, 393, 395, 395, 414, 414, 420, 420, 439, 439, 446, 446, 450, 450, 467, 467, 471, 471, 481, 481], "q = (1/2, 0, 0)": [139, 139, 143, 143, 186, 186, 197, 197, 202, 202, 213, 213, 234, 234, 240, 240, 247, 247, 262, 262, 264, 264, 271, 271, 277, 277, 280, 280, 305, 305, 316, 316, 319, 319, 320, 320, 340, 340, 348, 348, 353, 353, 364, 364, 369, 369, 370, 370, 381, 381, 383, 383, 392, 392, 396, 396, 414, 414, 430, 430, 433, 433, 441, 441, 465, 465, 468, 468, 472, 472, 474, 474], "q = (0, 1/2, 1/2)": [155, 155, 155, 155, 160, 160, 160, 160, 220, 220, 220, 220, 244, 244, 244, 244, 250, 250, 250, 250, 270, 270, 270, 270, 292, 292, 292, 292, 298, 298, 298, 298, 324, 324, 324, 324, 332, 332, 332, 332, 358, 358, 358, 358, 372, 372, 372, 372, 386, 386, 386, 386, 394, 394, 394, 394, 416, 416, 416, 416, 441, 441, 441, 441, 458, 458, 458, 458, 478, 478, 478, 478], "q = (1/2, 0, 1/2)": [157, 157, 157, 157, 169, 169, 169, 169, 217, 217, 217, 217, 238, 238, 238, 238, 251, 251, 251, 251, 266, 266, 266, 266, 282, 282, 282, 282, 311, 311, 311, 311, 318, 318, 318, 318, 345, 345, 345, 345, 358, 358, 358, 358, 367, 367, 367, 367, 384, 384, 384, 384, 395, 395, 395, 395, 421, 421, 421, 421, 436, 436, 436, 436, 467, 467, 467, 467, 474, 474, 474, 474], "q = (1/2, 1/2, 1/2)": [183, 183, 183, 183, 204, 204, 204, 204, 215, 215, 215, 215, 236, 236, 236, 236, 252, 252, 252, 252, 270, 270, 270, 270, 284, 284, 284, 284, 292, 292, 292, 292, 315, 315, 315, 315, 326, 326, 326, 326, 362, 362, 362, 362, 374, 374, 374, 374, 385, 385, 385, 385, 399, 399, 399, 399, 410, 410, 410, 410, 438, 438, 438, 438, 470, 470, 470, 470, 479, 479, 479, 479], "q = (1/2, 1/2, 0)": [188, 188, 188, 188, 199, 199, 199, 199, 221, 221, 221, 221, 234, 234, 234, 234, 247, 247, 247, 247, 268, 268, 268, 268, 282, 282, 282, 282, 297, 297, 297, 297, 312, 312, 312, 312, 332, 332, 332, 332, 360, 360, 360, 360, 373, 373, 373, 373, 383, 383, 383, 383, 401, 401, 401, 401, 409, 409, 409, 409, 440, 440, 440, 440, 470, 470, 470, 470, 479, 479, 479, 479]}, "dispersion_cm-1": {"(ζ, 0, 0)": {"ζ = 0": [0, 0, 0, 127, 128, 137, 144, 189, 197, 203, 207, 216, 217, 223, 240, 243, 251, 255, 256, 261, 274, 283, 287, 288, 294, 299, 303, 304, 305, 314, 315, 328, 331, 336, 337, 338, 339, 341, 345, 346, 356, 356, 360, 367, 368, 369, 370, 373, 379, 380, 383, 387, 391, 392, 392, 395, 400, 414, 422, 425, 430, 435, 441, 441, 443, 453, 466, 469, 469, 470, 480, 481], "ζ = 1/4*": [73, 75, 130, 148, 149, 167, 168, 193, 195, 211, 212, 220, 229, 229, 233, 233, 235, 252, 254, 265, 271, 277, 278, 282, 286, 287, 291, 297, 303, 307, 320, 323, 323, 326, 331, 334, 337, 340, 341, 350, 353, 359, 360, 367, 369, 370, 372, 375, 376, 380, 383, 388, 389, 391, 393, 394, 404, 421, 423, 428, 436, 440, 442, 443, 444, 458, 466, 470, 470, 471, 477, 479], "ζ = 1/2": [139, 139, 143, 143, 186, 186, 197, 197, 202, 202, 213, 213, 234, 234, 240, 240, 247, 247, 262, 262, 264, 264, 271, 271, 277, 277, 280, 280, 305, 305, 316, 316, 319, 319, 320, 320, 340, 340, 348, 348, 353, 353, 364, 364, 369, 369, 370, 370, 381, 381, 383, 383, 392, 392, 396, 396, 414, 414, 430, 430, 433, 433, 441, 441, 465, 465, 468, 468, 472, 472, 474, 474]}, "(0, ζ, 0)": {"ζ = 0": [0, 0, 0, 127, 128, 137, 144, 189, 197, 203, 207, 215, 217, 223, 240, 243, 251, 255, 256, 261, 274, 283, 287, 288, 294, 299, 303, 304, 307, 314, 314, 328, 331, 336, 337, 337, 338, 339, 345, 346, 356, 356, 360, 368, 368, 369, 370, 373, 379, 380, 383, 387, 391, 392, 392, 400, 404, 414, 419, 425, 428, 430, 435, 443, 449, 453, 466, 466, 469, 469, 480, 481], "ζ = 1/4*": [68, 73, 121, 155, 162, 164, 165, 179, 188, 215, 216, 216, 219, 233, 235, 240, 247, 248, 253, 254, 276, 277, 281, 287, 290, 295, 296, 300, 307, 309, 309, 317, 323, 326, 327, 332, 334, 336, 341, 343, 354, 360, 360, 362, 368, 369, 373, 376, 381, 383, 384, 390, 391, 392, 396, 399, 400, 417, 418, 426, 436, 436, 437, 444, 452, 460, 460, 467, 468, 473, 477, 482], "ζ = 1/2": [131, 131, 138, 138, 194, 194, 195, 195, 204, 204, 205, 205, 221, 221, 253, 253, 255, 255, 262, 262, 271, 271, 279, 279, 284, 284, 290, 290, 292, 292, 303, 303, 320, 320, 322, 322, 333, 333, 336, 336, 357, 357, 358, 358, 371, 371, 372, 372, 385, 385, 388, 388, 393, 393, 395, 395, 414, 414, 420, 420, 439, 439, 446, 446, 450, 450, 467, 467, 471, 471, 481, 481]}, "(0, 0, ζ)": {"ζ = 0": [0, 0, 0, 127, 128, 137, 144, 189, 197, 203, 207, 215, 217, 223, 240, 243, 251, 255, 256, 261, 274, 283, 287, 288, 294, 299, 303, 304, 305, 314, 314, 328, 331, 336, 337, 337, 338, 339, 345, 352, 356, 356, 360, 367, 368, 369, 371, 373, 379, 380, 383, 389, 391, 392, 392, 395, 400, 404, 414, 425, 428, 430, 435, 441, 449, 453, 466, 466, 469, 480, 481, 487], "ζ = 1/4*": [34, 37, 65, 100, 108, 152, 169, 176, 185, 199, 211, 215, 221, 225, 236, 238, 246, 247, 260, 272, 278, 283, 288, 289, 293, 296, 303, 308, 310, 312, 317, 324, 330, 333, 334, 336, 341, 341, 344, 346, 357, 360, 364, 365, 366, 370, 371, 373, 379, 381, 381, 387, 390, 390, 394, 397, 401, 403, 416, 425, 426, 432, 433, 440, 449, 451, 466, 466, 473, 480, 481, 485], "ζ = 1/2": [68, 68, 73, 73, 125, 125, 172, 172, 191, 191, 220, 220, 221, 221, 232, 232, 238, 238, 274, 274, 282, 282, 287, 287, 293, 293, 308, 308, 316, 316, 319, 319, 325, 325, 336, 336, 342, 342, 342, 342, 361, 361, 363, 363, 370, 370, 372, 372, 378, 378, 385, 385, 388, 388, 397, 397, 402, 402, 420, 420, 430, 430, 437, 437, 449, 449, 466, 466, 479, 479, 481, 481]}}, "density_of_states": {"bin_width_cm-1": 25, "percent_of_modes": [0, 0, 0, 1, 1, 2, 3, 5, 6, 7, 7, 9, 8, 7, 10, 12, 5, 6, 7, 4]}, "mean_frequency_cm-1": 325, "mean_frequency_by_element_cm-1": {"Co": 277, "P": 360, "S": 337}, "debye_temperature_of_the_mean_frequency_K": 623, "widest_gap_cm-1": 0, "zero_point_energy_meV_per_atom": 60.4, "vibrational_free_energy_meV_per_atom": {"50 K": 60, "100 K": 60, "200 K": 53, "298 K": 39, "600 K": -43, "1000 K": -208}, "vibrational_entropy_J_per_K_mol_atoms": {"50 K": 0.3, "100 K": 2.5, "200 K": 10.3, "298 K": 17.6, "600 K": 33.2, "1000 K": 45.5}, "isochoric_heat_capacity_J_per_K_mol_atoms": {"50 K": 1.0, "100 K": 6.4, "200 K": 16.1, "298 K": 20.2, "600 K": 23.6, "1000 K": 24.5}, "isochoric_specific_heat_at_298_K_J_per_g_K": 0.497, "mean_on_site_force_constant_N_per_m": {"Co": 292, "P": 254, "S": 228}, "rms_displacement_along_one_axis_at_298_K_Å": {"Co": 0.051, "P": 0.057, "S": 0.057}, "rms_displacement_along_one_axis_at_0_K_Å": {"Co": 0.034, "P": 0.041, "S": 0.042}, "rms_displacement_by_axis_at_298_K_Å": {"Co": {"a": 0.051, "b": 0.052, "c": 0.052}, "P": {"a": 0.056, "b": 0.058, "c": 0.056}, "S": {"a": 0.055, "b": 0.057, "c": 0.059}}}, "structure": {"cell": {"a": 5.404, "b": 5.462, "c": 10.826}, "sites": [["Co", "8c", 0.0051, 0.1845, 0.1256], ["P", "8c", 0.1204, 0.6862, 0.5684], ["S", "8c", 0.1156, 0.0767, 0.3233]], "relaxed_in": "r²SCAN", "starting_structure": "a guess, made by putting other elements into another crystal's structure, and relaxing or resizing it with learned potentials"}, "ground_state": {"method": "r²SCAN", "program": "dft", "energy_above_hull_meV_per_atom": 0, "magnetic_order": "none"}, "notes_on_the_results": {"notes": ["The zone's boundary is listed only where a wave doubles the cell. The softest mode there has 48% of its kinetic energy on Co, 27% on S and 25% on P, and moves the atoms mostly along b.", "The spectrum has no gap wider than 6 cm⁻¹."]}, "run_times": {"this_property": ["r²SCAN single point (24 atoms, 64 k-points): 47 s on 4 vCPUs (Intel Xeon).", "r²SCAN single point, 82 runs: from 8 s (24 atoms, 64 k-points) to 76 s (48 atoms, 32 k-points) on 16 vCPUs, summing to 48 min.", "r²SCAN DFPT permittivity and Born charges with their ground state (24 atoms, 64 k-points, further k-points of its own for the field's response): 45 s on 16 vCPUs (AMD EPYC).", "phonopy, phonon spectrum and thermal properties from given force constants (24 atoms): 6 s on 4 vCPUs (AMD EPYC).", "phonopy, phonon density of states from given force constants (24 atoms): 4 s on 4 vCPUs (AMD EPYC).", "phonopy, phonon dispersion from given force constants (24 atoms): 2 s on 4 vCPUs (AMD EPYC).", "Together these used 13 vCPU-hours."]}}